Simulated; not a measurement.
{"property": "how strain changes a point defect's energies", "host": "wurtzite GaN", "formula": "GaN", "defect": "B on a site of Ga paired with Fe on a site of Ga", "symbol": "B_Ga–Fe_Ga", "method": "Plane-wave PAW DFT, in a supercell of 300 sites with one k-point at Γ, Gaussian smearing of 0.01 eV and no symmetry, at 0 K and without vibrations, dispersion or spin–orbit coupling. Each charge starts from its own lowest site, structure and spin, which a search of many sites, rebonded shapes and random moves had found in r²SCAN and HSE06, without strain and with an older build. HSE06 relaxed the atoms to 0.005 eV/Å without strain, and to 0.01 at each strain of the series. DD-r²SCAN and r²SCAN each moved the atoms again, without strain. Each method has its own lattice and elastic constants, and its cutoff's middle is 510 eV in HSE06, 570 eV in DD-r²SCAN and 570 eV in r²SCAN. DD-r²SCAN is a dielectric-dependent global hybrid on r²SCAN, whose 18.4% of exact exchange is the inverse of r²SCAN's optical permittivity. G₀W₀ gives only the slope of the host's gap, on r²SCAN's orbitals and lattice and among 6×6×2 k-points, and warned that its gap or screening isn't converged. Each relaxed cell was searched for lower electronic states, with an open shell's net spin held. A strained one starts from the unstrained structure and magnetic order, so another form may come lower under strain. Dipoles come from the stress less the perfect supercell's, averaged over the defect's own symmetry. Charged formation energies have Kumagai and Oba's correction, with r²SCAN's static permittivity and its slope in the strain. Their dipoles take the band edge's own slope, in place of the program's estimated offset.", "known_error": "Against measurements, and as a share of their mean size, HSE06 missed the volumes of 12 dopants in Si, Ge, GaAs and diamond by 20% on average, the pressure shifts of 16 levels in Si, Ge, GaAs and InP by 19%, and the traceless dipoles of 6 defects in Si and diamond by 26%, with every clear sign right. Most of those levels' shifts are largely the band's own. No other host was checked, and so no oxide or nitride.", "definitions": "Strain and stress are positive in tension. The conventional cell's a lies along x and its b in the plane of x and y, and tensors are listed as xx, yy, zz, yz, xz and xy. The elastic dipole is minus the formation energy's slope in the strain, with the atoms' chemical potentials fixed. The relaxation volume is that energy's slope in the pressure, where 1 Å³ is 6.24 meV/GPa. It's the crystal's change of volume at a fixed number of sites. An atom's listed neighbours are only its nearest, and may leave out bonds that are over about a tenth longer. A charged defect's values depend on where its electrons go, and have the Fermi level tied to the valence band's top unless they name the conduction band. Where a strain splits either edge, dipoles and slopes take its mean, while the series takes the highest valence state and the lowest conduction one. Under biaxial strain the crystal is a film on the named plane with a free face, and under uniaxial stress a bar along the named direction with free sides, both by linear elasticity. Slopes are for the printed orientation under each equivalent plane or direction. The series takes at each sign the one that lowers the energy most, as if the defect could turn. Each charge is oriented and turned by itself, so the difference of two charges' printed slopes needn't be a level's. The values hold only for the printed form and its copies under the host's symmetry. Any form on an unlike site or along an unlike bond (basal instead of along c, or the reverse) wasn't strained, though it can lie close in energy and have slopes of the other sign.", "notes": [], "host_crystal": {"space_group": "P6_3mc", "a_b_c_Å": {"HSE06": [3.185, 3.185, 5.178], "DD-r²SCAN": [3.171, 3.171, 5.157], "r²SCAN": [3.184, 3.184, 5.184]}, "volume_per_atom_Å3": {"HSE06": 11.37, "DD-r²SCAN": 11.23, "r²SCAN": 11.38}, "bulk_modulus_GPa": {"HSE06": 199, "DD-r²SCAN": 209, "r²SCAN": 196}, "elastic_constants_in_HSE06_GPa": {"C11": 368, "C12": 134, "C13": 96, "C33": 402, "C44": 101, "C66": 117}, "band_gap_eV": {"HSE06": 3.22, "DD-r²SCAN": 3.81, "r²SCAN": 2.37}, "gap_under_pressure_meV_per_GPa": {"HSE06": 38.6, "DD-r²SCAN": 37.6, "r²SCAN": 35.7, "G₀W₀": 46.2}, "dipole_to_add_per_unit_charge_for_the_conduction_band_in_HSE06_eV": [5.9, 5.9, 11.2, 0.0, 0.0, 0.0]}, "states": [{"charge": 1, "net_spin_μB": 4, "structure_in_HSE06": {"point_group_within_0.04_Å": "1", "in_words": "One B has 3 N at 1.53 Å, and lies 0.51 Å from a site of Ga, which in the perfect crystal has 4 neighbours at a mean 1.95 Å. One Fe has 4 N at 1.85 to 1.96 Å, and lies on a site of Ga, which in the perfect crystal has 4 neighbours at a mean 1.95 Å. The host's other largest moves are N by 0.32 Å, N by 0.31 Å and N by 0.31 Å. The largest moments, in μB, are 3.84 on Fe, -0.40 on N, 0.16 on N and 0.16 on N.", "nearest_atoms_Å": ["Fe 1.81 0.13 -0.10", "B -1.81 -0.13 0.10", "N -1.47 -1.45 -0.57", "N -2.78 0.84 -0.58", "N -1.50 0.06 1.59", "N 0.41 1.14 -0.78", "N 3.39 1.05 -0.72", "N 1.78 -1.72 -0.72", "N 1.77 0.10 1.86"]}, "Bader_charges_and_volumes_in_HSE06": "B +2.22 e and 2.2 Å³; Fe +1.61 e and 9.3 Å³; the perfect host's Ga +1.69 e and 9.1 Å³; the perfect host's N -1.69 e and 13.7 Å³", "elastic_dipole_eV": {"HSE06": [-4.9, -7.7, -12.5, -2.5, -4.0, 3.9], "DD-r²SCAN": [-4.3, -7.3, -12.2, -2.5, -3.9, 3.8], "r²SCAN": [-6.9, -8.4, -13.4, -2.5, -4.0, 4.0]}, "relaxation_volume_Å3": {"HSE06": -6.7, "DD-r²SCAN": -6.1, "r²SCAN": -7.8}, "relaxation_volume_with_the_Fermi_level_at_the_conduction_band_Å3": {"HSE06": -0.6, "DD-r²SCAN": -0.1, "r²SCAN": -2.1}, "slopes_of_the_formation_energy": {"meV_per_%_of_biaxial_strain": {"(0 0 1)": {"HSE06": 66, "DD-r²SCAN": 57, "r²SCAN": 90}}, "meV_per_%_of_strain_under_uniaxial_stress": {"[1 0 0]": {"HSE06": 4, "DD-r²SCAN": -1, "r²SCAN": 20}, "[1 1 0]": {"HSE06": -13, "DD-r²SCAN": -14, "r²SCAN": -10}, "[0 1 0]": {"HSE06": 76, "DD-r²SCAN": 73, "r²SCAN": 81}}}}, {"charge": 0, "net_spin_μB": 5, "structure_in_HSE06": {"point_group_within_0.04_Å": "1", "in_words": "One Fe has 4 N at 1.95 to 2.02 Å, and lies on a site of Ga, which in the perfect crystal has 4 neighbours at a mean 1.95 Å. One B has 4 N at 1.65 to 1.68 Å, and lies on a site of Ga, which in the perfect crystal has 4 neighbours at a mean 1.95 Å. The host's other largest moves are N by 0.31 Å. The largest moments, in μB, are 4.05 on Fe, 0.17 on N, 0.16 on N and 0.15 on N.", "nearest_atoms_Å": ["Fe 0.78 1.35 -0.01", "B -0.78 -1.35 0.01", "N -0.79 0.20 -0.54", "N -2.14 -2.14 -0.54", "N -0.78 -1.35 1.68", "N 0.58 -2.13 -0.54", "N 2.42 0.49 -0.63", "N 0.82 1.41 1.96", "N 0.81 3.23 -0.63"]}, "Bader_charges_and_volumes_in_HSE06": "Fe +1.60 e and 9.5 Å³; B +2.17 e and 2.1 Å³", "elastic_dipole_eV": {"HSE06": [-15.8, -15.0, -16.1, -0.1, 0.0, 0.6], "DD-r²SCAN": [-15.7, -14.9, -16.0, -0.1, 0.0, 0.6], "r²SCAN": [-15.4, -14.5, -15.6, -0.1, 0.0, 0.7]}, "relaxation_volume_Å3": {"HSE06": -12.6, "DD-r²SCAN": -11.9, "r²SCAN": -12.4}, "slopes_of_the_formation_energy": {"meV_per_%_of_biaxial_strain": {"(0 0 1)": {"HSE06": 230, "DD-r²SCAN": 227, "r²SCAN": 225}}, "meV_per_%_of_strain_under_uniaxial_stress": {"[1 0 0], [0 1 0]": {"HSE06": 83, "DD-r²SCAN": 82, "r²SCAN": 81}, "[1 1 0]": {"HSE06": 68, "DD-r²SCAN": 66, "r²SCAN": 65}}}}, {"charge": -1, "net_spin_μB": 4, "structure_in_HSE06": {"point_group_within_0.04_Å": "1", "in_words": "One Fe has 4 N at 2.04 to 2.08 Å, and lies on a site of Ga, which in the perfect crystal has 4 neighbours at a mean 1.95 Å. One B has 4 N at 1.58 to 1.70 Å, and lies on a site of Ga, which in the perfect crystal has 4 neighbours at a mean 1.95 Å. The host's other largest moves are N by 0.37 Å. The largest moments, in μB, are 3.54 on Fe.", "nearest_atoms_Å": ["Fe 0.78 1.35 -0.01", "B -0.78 -1.35 0.01", "N -0.82 0.13 -0.54", "N -2.13 -2.17 -0.53", "N -0.76 -1.36 1.70", "N 0.60 -2.15 -0.53", "N 2.50 0.46 -0.66", "N 0.85 3.31 -0.63", "N 0.83 1.42 2.05"]}, "Bader_charges_and_volumes_in_HSE06": "Fe +1.23 e and 10.9 Å³; B +2.18 e and 2.1 Å³", "elastic_dipole_eV": {"HSE06": [-14.6, -12.9, -12.0, 0.5, -0.8, 1.8], "DD-r²SCAN": [-14.3, -13.0, -11.9, 0.4, -0.8, 2.0], "r²SCAN": [-14.2, -12.4, -10.7, 0.5, -0.8, 1.8]}, "relaxation_volume_Å3": {"HSE06": -10.6, "DD-r²SCAN": -10.0, "r²SCAN": -10.2}, "relaxation_volume_with_the_Fermi_level_at_the_conduction_band_Å3": {"HSE06": -16.8, "DD-r²SCAN": -16.0, "r²SCAN": -15.9}, "slopes_of_the_formation_energy": {"meV_per_%_of_biaxial_strain": {"(0 0 1)": {"HSE06": 217, "DD-r²SCAN": 215, "r²SCAN": 216}}, "meV_per_%_of_strain_under_uniaxial_stress": {"[1 0 0]": {"HSE06": 85, "DD-r²SCAN": 81, "r²SCAN": 85}, "[1 1 0]": {"HSE06": 47, "DD-r²SCAN": 45, "r²SCAN": 46}, "[0 1 0]": {"HSE06": 89, "DD-r²SCAN": 91, "r²SCAN": 87}}}}], "levels": [{"transition": "(+1/0)", "above_the_valence_band_eV": {"HSE06": 0.27, "DD-r²SCAN": 0.49, "r²SCAN": 0.08}, "growth_of_its_distance_from_the_valence_band_meV_per_GPa": {"HSE06": -36, "DD-r²SCAN": -36, "r²SCAN": -28}, "growth_of_its_distance_from_the_conduction_band_meV_per_GPa": {"HSE06": 75, "DD-r²SCAN": 74, "r²SCAN": 64}}, {"transition": "(0/-1)", "above_the_valence_band_eV": {"HSE06": 2.58, "DD-r²SCAN": 2.96, "r²SCAN": 2.3}, "growth_of_its_distance_from_the_valence_band_meV_per_GPa": {"HSE06": 12, "DD-r²SCAN": 12, "r²SCAN": 14}, "growth_of_its_distance_from_the_conduction_band_meV_per_GPa": {"HSE06": 26, "DD-r²SCAN": 26, "r²SCAN": 22}}], "agreement_of_the_methods": "Each of the defect's volumes and slopes has 3 methods. Of the 20 that aren't close to zero, they differ on the sign of 1 (the uniaxial slope for the charge +1 on [1 0 0]), and their range is a median 8% of the largest size. They agree on the order of the charges' volumes.", "series_in_HSE06": {"hydrostatic_pressure": {"volume_change_%": [-1.5, 0.0, 1.5], "pressure_GPa": [3.09, 0.0, -2.88], "band_gap_eV": [3.341, 3.225, 3.11], "charge_+1": {"change_in_formation_energy_meV": [-133, 0, 119], "the_same_at_the_conduction_band_meV": [-17, 0, 4], "mean_distance_from_B_to_its_3_nearest_N_Å": [1.524, 1.528, 1.533], "mean_distance_from_Fe_to_its_4_nearest_N_Å": [1.913, 1.924, 1.935]}, "charge_0": {"change_in_formation_energy_meV": [-239, 0, 229], "mean_distance_from_Fe_to_its_4_nearest_N_Å": [1.97, 1.98, 1.989], "mean_distance_from_B_to_its_4_nearest_N_Å": [1.652, 1.662, 1.671]}, "charge_-1": {"change_in_formation_energy_meV": [-203, 0, 192], "mean_distance_from_Fe_to_its_4_nearest_N_Å": [2.047, 2.059, 2.071], "mean_distance_from_B_to_its_4_nearest_N_Å": [1.649, 1.658, 1.668]}, "(+1/0)_above_the_valence_band_eV": [0.161, 0.267, 0.377], "(0/-1)_above_the_valence_band_eV": [2.613, 2.577, 2.539]}, "biaxial_strain_on_(0 0 1)": {"strain_%": [-2.0, -1.0, 0.0, 1.0, 2.0], "stress_GPa": [-9.77, -4.71, 0.0, 4.37, 8.4], "volume_change_per_unit_strain": 1.52, "band_gap_eV": [3.321, 3.282, 3.225, 3.094, 2.944], "rise_of_the_valence_top_beyond_its_mean_slope_meV": [15, 4, 0, 62, 137], "charge_+1": {"change_in_formation_energy_meV": [-188, -80, 0, 112, 206], "the_same_at_the_conduction_band_meV": [-92, -22, 0, -19, -75], "mean_distance_from_B_to_its_3_nearest_N_Å": [1.523, 1.525, 1.528, 1.531, 1.534], "mean_distance_from_Fe_to_its_4_nearest_N_Å": [1.9, 1.913, 1.924, 1.935, 1.946]}, "charge_0": {"change_in_formation_energy_meV": [-493, -238, 0, 222, 427], "mean_distance_from_Fe_to_its_4_nearest_N_Å": [1.958, 1.969, 1.98, 1.991, 2.002], "mean_distance_from_B_to_its_4_nearest_N_Å": [1.644, 1.653, 1.662, 1.67, 1.68]}, "charge_-1": {"change_in_formation_energy_meV": [-484, -230, 0, 146, 262], "mean_distance_from_Fe_to_its_4_nearest_N_Å": [2.031, 2.045, 2.059, 2.073, 2.088], "mean_distance_from_B_to_its_4_nearest_N_Å": [1.642, 1.65, 1.658, 1.667, 1.676]}, "(+1/0)_above_the_valence_band_eV": [-0.038, 0.108, 0.267, 0.376, 0.487], "notes": ["At -2%, (+1/0) lies in the valence band, so the charge +1 isn't stable in the gap there, though the supercell holds it."], "(0/-1)_above_the_valence_band_eV": [2.586, 2.586, 2.577, 2.501, 2.412]}, "uniaxial_stress_along_[1 0 0]_unless_another_is_named": {"strain_%": [-1.0, 0.0, 1.0], "stress_GPa": [-3.15, 0.0, 3.02], "volume_change_per_unit_strain": 0.52, "band_gap_eV": [3.206, 3.225, 3.166], "rise_of_the_valence_top_beyond_its_mean_slope_meV": [39, 0, 36], "charge_+1": {"direction": ["[0 1 0]", null, "[1 1 0]"], "change_in_formation_energy_meV": [-40, 0, 17], "the_same_at_the_conduction_band_meV": [-59, 0, -42], "mean_distance_from_B_to_its_3_nearest_N_Å": [1.525, 1.528, 1.529], "mean_distance_from_Fe_to_its_4_nearest_N_Å": [1.919, 1.924, 1.927]}, "charge_0": {"direction": ["[1 0 0]", null, "[1 1 0]"], "change_in_formation_energy_meV": [-85, 0, 67], "mean_distance_from_Fe_to_its_4_nearest_N_Å": [1.976, 1.98, 1.985], "mean_distance_from_B_to_its_4_nearest_N_Å": [1.658, 1.662, 1.664]}, "charge_-1": {"direction": ["[0 1 0]", null, "[1 1 0]"], "change_in_formation_energy_meV": [-131, 0, 11], "mean_distance_from_Fe_to_its_4_nearest_N_Å": [2.055, 2.059, 2.065], "mean_distance_from_B_to_its_4_nearest_N_Å": [1.656, 1.658, 1.661]}, "(+1/0)_above_the_valence_band_eV": [0.221, 0.267, 0.317], "(0/-1)_above_the_valence_band_eV": [2.531, 2.577, 2.521]}}, "run_times": ["HSE06 relaxation and search for lower states of the perfect supercell, in the DFT code (300 atoms): 44 s on one H100.", "HSE06 relaxation and search for lower states, in the DFT code, 3 runs (300 atoms): 48 to 101 s each on one H100.", "HSE06 relaxations and searches for lower states under strain of the perfect supercell, in the DFT code, 5 runs (300 atoms): 83 to 145 s each on one H200.", "HSE06 relaxations and searches for lower states under strain, in the DFT code, 3 runs (300 atoms): 308 to 687 s each on one H100.", "DD-r²SCAN relaxation and search for lower states of the perfect supercell, in the DFT code (300 atoms): 58 s on one H200.", "DD-r²SCAN relaxation and search for lower states, in the DFT code, 3 runs (300 atoms): 64 to 142 s each on one H100.", "r²SCAN relaxation and search for lower states of the perfect supercell, in the DFT code (300 atoms): 103 s on 32 vCPUs (AMD EPYC).", "r²SCAN relaxation and search for lower states, in the DFT code, 3 runs (300 atoms): 233 to 556 s each on 32 vCPUs (AMD EPYC 9755)."]}